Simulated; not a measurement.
{"material": "Fm-3m HoS(100) on P4/mmm Ca₃BN₃(110)", "family": "metals on semiconductors and insulators", "design": {"substrate": "Ca3BN3", "film": "HoS", "fit": 1}, "method": "One abrupt interface between two stoichiometric slabs in vacuum, at 0 K, with the film strained to the substrate. Indices are on the axes of each space group's standard setting. Each crystal was relaxed beforehand in r²SCAN+rVV10 in VASP. The learned potential PET-MAD ranked its faces and endings, and with D3 chose the arrangement, and but for magnetic metals and some other magnets set the film's thinning and inner displacements and each slab's far face, which DFT holds as they are. r²SCAN+rVV10 in our DFT code (PAW, 480 eV, dipole correction) relaxed up to 6 Å on each side of the interface, and the same atoms of each slab alone, for up to three pairs of endings. The values are those of the pair with the highest work of separation less the cost of its two cuts, which is the potential's less what the bare slabs gain in DFT. Band edges are those of the unstrained bulk crystals in HSE06, plus any spin–orbit shift from r²SCAN in VASP, lined up by the atoms' potentials in each slab's middle, and followed to the interface along any field there.", "check_against_measurements": {"summary": "The barriers were compared with published measurements on 249 pairs, whatever face was measured and with a pair's two barriers related by its measured gap, and were 0.45 eV off for electrons and 0.53 for holes (root mean square), with the largest misses on wide gaps. Their differences between two substrates under one metal beat predicting none, though for electrons only narrowly without the gaps of over 5 eV, but those between two metals on one substrate didn't: they were 0.44 eV off against 0.38, though 70% of those measured at 0.2 eV or more had the right sign. The works were compared with those of 62 pairs, mostly from liquid drops on ceramics or glass and then raised by 28% (the median by which the solid metals' calculated surface energies exceed their liquids' measured surface tensions), and were 0.76 J/m² too high on average, most of all on nitrides, SiC and diamond, and their differences were worse than predicting none (1.04 against 0.54 J/m²). The dipole is unchecked. Where two metals' barriers were calculated to differ by 0.65 eV or more, the measured difference was typically a third of that, so a ranking of metals is the calculation's, and may not hold in real contacts. The 25 electron barriers that were calculated at 0.6 eV or less, with 1.5 eV or more for holes, were 0.5 eV too low on average. About a fifth of the library was added after this comparison: most of its magnets, ordered alloys and semimetals, every crystal of over 24 atoms, and those with Pr, Nd or a noble gas. Eleven electron barriers with those metals, seven of them Cr's, were then 0.77 eV off, or 0.43 without Cr on BN, which was 2.2 eV too low. Three more were stopped unfinished.", "properties": {"electron barrier": {"bar": "missed, with an error in a change of substrate of 0.63 eV, against a bar of 0.40 and 1.31 for predicting no change", "least_change_taken_as_resolved": "0.65 eV"}, "hole barrier": {"bar": "missed, with an error in a change of substrate of 0.80 eV, against a bar of 0.40 and 1.71 for predicting no change", "least_change_taken_as_resolved": "0.8 eV"}}, "failed": {"a barrier's change between two metals on one substrate": "an error of 0.44 eV, against a bar of 0.40 and 0.38 for predicting no change", "work of separation": "an error in a change of 1.04 J/m², against a bar of 0.45 and 0.54 for predicting no change"}}, "warnings": ["The 4f electrons of Ho are held in the core, as for a trivalent atom, by pslibrary's PAW files with an added f projector that was set by agreement with VASP.", "Nothing tests how far the two crystals would react in time, or whether this interface could be grown. Other faces, endings or oxygen contents can give very different values."], "caution": "Some of these results are doubtful; see the notes after them.", "substrate": {"formula": "Ca3BN3", "space_group": "P4/mmm", "lattice_lengths_A": [3.545, 3.545, 8.099], "face": "(110)", "cells_in_the_ending": 1, "outer_planes_before_relaxing": "Ca₃BN₃, Ca₃BN₃ at 2.5 Å", "on_the_relaxed_bare_face": "each element's outermost atom lies at a depth of 0.0 Å for Ca, 0.0 Å for B and 0.1 Å for N", "hse06_gap_eV": 1.29, "r2scan_rvv10_gap_without_spin_orbit_coupling_eV": 0.79, "spin_orbit_coupling_included": false, "bare_ionisation_energy_eV": 2.98, "bare_electron_affinity_eV": 1.68}, "film": {"formula": "HoS", "space_group": "Fm-3m", "lattice_lengths_A": [5.457, 5.457, 5.457], "face": "(100)", "cells_in_the_ending": 1, "outer_planes_before_relaxing": "HoS, HoS at 2.7 Å", "on_the_relaxed_bare_face": "each element's outermost atom lies at a depth of 0.0 Å for S and 0.3 Å for Ho", "note": "The lattice lengths are the unstrained crystal's, and the bare levels the strained film's.", "bare_work_function_eV": 2.38}, "fit": "8 cells of HoS(100) on 3 of Ca₃BN₃(110), with [011] along [001], in 121.8 Å² and 269 atoms; the film is strained by +4.9% and −2.6% in the plane and +0.0% along its normal", "values": {"electron_barrier_eV": -0.12, "hole_barrier_eV": 1.42, "work_of_separation_J_per_m2": 0.93, "shortest_distance_across_A": 2.2, "interface_dipole_eV": 0.82}, "standard_errors": {"electron_barrier_eV": 0.2, "hole_barrier_eV": 0.2, "interface_dipole_eV": 0.2}, "definitions": {"electron_barrier_eV": "The substrate's conduction edge less the Fermi level.", "hole_barrier_eV": "The Fermi level less the substrate's valence edge.", "work_of_separation_J_per_m2": "The energy to part the interface into two relaxed slabs, with the film still strained.", "shortest_distance_across_A": "The shortest distance between an atom of the substrate and one of the film.", "interface_dipole_eV": "How far joining raises the film's levels against the substrate's, from where a common vacuum level puts them.", "standard_errors": "Rough allowances for tied endings, a field in a slab, charge in r²SCAN's bands or a semimetal's gap on the k-mesh. They aren't statistical, and leave out the method's own error."}, "search": ["the learned potential PET-MAD, with D3's dispersion, relaxed 32 placings, and has a work of separation of 0.97 J/m² for this one", "Ca₃BN₃ ends, before relaxing and in one cell of its face, in Ca₃BN₃, Ca₃BN₃ at 2.5 Å", "HoS ends, before relaxing and in one cell of its face, in HoS, HoS at 2.7 Å", "the potential has no spin, and was given Y in place of Ho"], "other_endings": [], "bonding": "shortest distance across 2.20 Å (Ho–N, the film's atom first); contacts within 1.17 times their covalent radii and 0.7 Å of both atoms' shortest: Ho–N 4.1 per nm² at 2.20–2.86 Å, Ho–B 0.8 per nm² at 2.59 Å, S–Ca 3.3 per nm² at 2.95–3.06 Å, Ho–Ca 4.1 per nm² at 3.35–3.63 Å", "structure": {"cell_A": [[0.0, 8.099, 0.0], [-15.038, 0.0, 0.0], [0.0, 0.0, 48.0]], "symbols": "Ca Ca Ca B N N N Ca Ca Ca B N N N Ca Ca Ca B N N N Ca Ca Ca B N N N Ca Ca Ca B N N N Ca Ca Ca B N N N Ca Ca Ca B N N N Ca Ca Ca B N N N Ca Ca Ca B N N N Ca Ca Ca B N N N Ca Ca Ca B N N N Ca Ca Ca B N N N Ca Ca Ca B N N N Ca Ca Ca B N N N Ca Ca Ca B N N N Ca Ca Ca B N N N Ca Ca Ca B N N N Ca Ca Ca B N N N Ca Ca Ca B N N N Ca Ca Ca B N N N Ca Ca Ca B N N N Ca Ca Ca B N N N Ca Ca Ca B N N N Ca Ca Ca B N N N Ca Ca Ca B N N N Ca Ca Ca B N N N Ca Ca Ca B N N N Ho S Ho S Ho S Ho S Ho S Ho S Ho S Ho S Ho S Ho S Ho S Ho S Ho S Ho S Ho S Ho S Ho S Ho S Ho S Ho S Ho S Ho S Ho S Ho S Ho S Ho S Ho S Ho S Ho S Ho S Ho S Ho S Ho S Ho S Ho S Ho S Ho S Ho S Ho S Ho S", "substrate_atoms": 189, "positions_from_the_learned_potential_A": [[-10.02, 8.1, 7.01], [-7.52, 2.19, 6.87], [-7.52, 5.9, 6.87], [-10.03, 4.04, 6.88], [-7.52, 8.09, 6.98], [-10.03, 2.69, 6.92], [-10.02, 5.39, 6.93], [-7.52, 8.1, 9.43], [-10.03, 2.27, 9.38], [-10.02, 5.83, 9.38], [-7.52, 4.05, 9.38], [-10.03, 8.1, 9.39], [-7.52, 2.71, 9.39], [-7.52, 5.39, 9.39], [-10.03, 0.0, 11.89], [-7.52, 2.25, 11.89], [-7.52, 5.85, 11.89], [-10.03, 4.05, 11.89], [-7.52, 0.0, 11.89], [-10.03, 2.7, 11.89], [-10.03, 5.4, 11.89], [-7.52, 0.0, 14.4], [-10.03, 2.25, 14.4], [-10.03, 5.85, 14.4], [-7.52, 4.05, 14.4], [-10.03, 0.0, 14.4], [-7.52, 2.7, 14.4], [-7.52, 5.4, 14.4], [-10.03, 0.0, 16.9], [-7.52, 2.25, 16.9], [-7.52, 5.85, 16.9], [-10.03, 4.05, 16.9], [-7.52, 0.0, 16.9], [-10.03, 2.7, 16.9], [-10.03, 5.4, 16.9], [-7.52, 0.0, 19.41], [-10.03, 2.25, 19.41], [-10.03, 5.85, 19.41], [-7.52, 4.05, 19.41], [-10.03, 0.0, 19.41], [-7.52, 2.7, 19.41], [-7.52, 5.4, 19.41], [-10.03, 0.0, 21.92], [-7.52, 2.25, 21.92], [-7.52, 5.85, 21.92], [-10.03, 4.05, 21.92], [-7.52, 0.0, 21.92], [-10.03, 2.7, 21.92], [-10.03, 5.4, 21.92], [-7.48, 0.0, 24.31], [-10.03, 2.28, 24.44], [-10.03, 5.81, 24.43], [-7.55, 4.05, 24.47], [-10.03, 8.1, 24.66], [-7.55, 2.69, 24.47], [-7.55, 5.4, 24.46], [-9.89, 8.09, 26.9], [-7.45, 2.27, 27.0], [-7.45, 5.82, 26.99], [-10.03, 4.05, 26.85], [-7.28, 8.09, 27.44], [-10.04, 2.71, 26.94], [-10.04, 5.4, 26.94], [-5.01, 8.1, 7.01], [-2.5, 2.19, 6.87], [-2.5, 5.9, 6.87], [-5.01, 4.04, 6.88], [-2.51, 8.09, 6.98], [-5.02, 2.69, 6.92], [-5.01, 5.39, 6.93], [-2.51, 8.1, 9.43], [-5.01, 2.27, 9.38], [-5.01, 5.83, 9.38], [-2.51, 4.05, 9.38], [-5.01, 8.1, 9.39], [-2.51, 2.71, 9.39], [-2.5, 5.39, 9.39], [-5.01, 0.0, 11.89], [-2.51, 2.25, 11.89], [-2.51, 5.85, 11.89], [-5.01, 4.05, 11.89], [-2.51, 0.0, 11.89], [-5.01, 2.7, 11.89], [-5.01, 5.4, 11.89], [-2.51, 0.0, 14.4], [-5.01, 2.25, 14.4], [-5.01, 5.85, 14.4], [-2.51, 4.05, 14.4], [-5.01, 0.0, 14.4], [-2.51, 2.7, 14.4], [-2.51, 5.4, 14.4], [-5.01, 0.0, 16.9], [-2.51, 2.25, 16.9], [-2.51, 5.85, 16.9], [-5.01, 4.05, 16.9], [-2.51, 0.0, 16.9], [-5.01, 2.7, 16.9], [-5.01, 5.4, 16.9], [-2.51, 0.0, 19.41], [-5.01, 2.25, 19.41], [-5.01, 5.85, 19.41], [-2.51, 4.05, 19.41], [-5.01, 0.0, 19.41], [-2.51, 2.7, 19.41], [-2.51, 5.4, 19.41], [-5.01, 0.0, 21.92], [-2.51, 2.25, 21.92], [-2.51, 5.85, 21.92], [-5.01, 4.05, 21.92], [-2.51, 0.0, 21.92], [-5.01, 2.7, 21.92], [-5.01, 5.4, 21.92], [-2.51, 0.0, 24.28], [-5.01, 2.3, 24.38], [-5.01, 5.8, 24.37], [-2.5, 4.05, 24.44], [-5.01, 8.1, 24.47], [-2.5, 2.7, 24.44], [-2.49, 5.4, 24.44], [-4.95, 0.0, 26.78], [-2.52, 2.29, 26.93], [-2.52, 5.81, 26.93], [-5.0, 4.04, 26.8], [-2.56, 8.1, 27.39], [-5.01, 2.69, 26.73], [-5.01, 5.39, 26.72], [-15.04, 8.1, 7.01], [-12.53, 2.19, 6.87], [-12.53, 5.9, 6.87], [-0.0, 4.04, 6.88], [-12.54, 8.09, 6.98], [-0.01, 2.69, 6.92], [-15.03, 5.39, 6.93], [-12.53, 8.1, 9.43], [-15.04, 2.27, 9.38], [-15.04, 5.83, 9.38], [-12.53, 4.05, 9.38], [-15.04, 8.1, 9.39], [-12.53, 2.71, 9.39], [-12.53, 5.39, 9.39], [0.0, 0.0, 11.89], [-12.53, 2.25, 11.89], [-12.53, 5.85, 11.89], [0.0, 4.05, 11.89], [-12.53, 0.0, 11.89], [0.0, 2.7, 11.89], [0.0, 5.4, 11.89], [-12.53, 0.0, 14.4], [0.0, 2.25, 14.4], [0.0, 5.85, 14.4], [-12.53, 4.05, 14.4], [0.0, 0.0, 14.4], [-12.53, 2.7, 14.4], [-12.53, 5.4, 14.4], [-15.04, 0.0, 16.9], [-12.53, 2.25, 16.9], [-12.53, 5.85, 16.9], [-15.04, 4.05, 16.9], [-12.53, 0.0, 16.9], [-15.04, 2.7, 16.9], [-15.04, 5.4, 16.9], [-12.53, 0.0, 19.41], [-15.04, 2.25, 19.41], [-15.04, 5.85, 19.41], [-12.53, 4.05, 19.41], [-15.04, 0.0, 19.41], [-12.53, 2.7, 19.41], [-12.53, 5.4, 19.41], [-15.04, 0.0, 21.92], [-12.53, 2.25, 21.92], [-12.53, 5.85, 21.92], [-15.04, 4.05, 21.92], [-12.53, 0.0, 21.92], [-15.04, 2.7, 21.92], [-15.04, 5.4, 21.92], [-12.57, 0.0, 24.3], [-15.03, 2.3, 24.4], [-15.03, 5.8, 24.4], [-12.51, 4.05, 24.48], [-0.01, 8.1, 24.5], [-12.51, 2.69, 24.48], [-12.51, 5.4, 24.47], [-0.12, 0.0, 26.8], [-12.59, 2.19, 27.04], [-12.59, 5.9, 27.04], [-15.03, 4.04, 26.85], [-12.91, 8.1, 27.6], [-15.02, 2.69, 26.8], [-15.02, 5.39, 26.79], [-10.22, 4.05, 40.84], [-8.34, 6.07, 41.13], [-8.34, 6.07, 38.27], [-10.22, 4.04, 38.21], [-10.22, 4.04, 35.5], [-8.34, 6.07, 35.5], [-8.35, 6.07, 32.76], [-10.22, 4.04, 32.63], [-10.13, 4.05, 29.44], [-8.38, 6.04, 29.99], [-6.46, 4.05, 40.84], [-4.58, 6.07, 41.13], [-4.58, 6.07, 38.27], [-6.46, 4.04, 38.21], [-6.46, 4.04, 35.5], [-4.58, 6.07, 35.5], [-4.58, 6.05, 32.75], [-6.48, 4.04, 32.77], [-6.42, 4.05, 30.12], [-4.6, 6.12, 29.95], [-2.7, 4.05, 40.84], [-0.82, 6.07, 41.13], [-0.82, 6.07, 38.27], [-2.7, 4.04, 38.21], [-2.7, 4.04, 35.5], [-0.82, 6.07, 35.5], [-0.83, 6.05, 32.75], [-2.7, 4.04, 32.81], [-2.73, 4.05, 30.21], [-0.81, 6.11, 29.95], [-13.98, 4.05, 40.84], [-12.1, 6.07, 41.13], [-12.1, 6.07, 38.27], [-13.98, 4.04, 38.21], [-13.98, 4.04, 35.5], [-12.1, 6.07, 35.5], [-12.09, 6.07, 32.76], [-13.97, 4.04, 32.72], [-14.07, 4.04, 30.02], [-12.05, 5.94, 29.99], [-10.22, 8.1, 40.84], [-8.34, 2.02, 41.13], [-8.34, 2.02, 38.27], [-10.22, 8.09, 38.21], [-10.22, 8.09, 35.5], [-8.34, 2.02, 35.5], [-8.35, 2.01, 32.76], [-10.22, 8.09, 32.84], [-10.26, 8.09, 30.26], [-8.39, 2.05, 29.99], [-6.46, 8.1, 40.84], [-4.58, 2.02, 41.13], [-4.58, 2.02, 38.27], [-6.46, 8.09, 38.21], [-6.46, 8.09, 35.5], [-4.58, 2.02, 35.5], [-4.58, 2.04, 32.75], [-6.46, 8.09, 32.66], [-6.69, 8.09, 29.62], [-4.6, 1.97, 29.95], [-2.7, 8.1, 40.84], [-0.82, 2.02, 41.13], [-0.82, 2.02, 38.27], [-2.7, 8.09, 38.21], [-2.7, 8.09, 35.5], [-0.82, 2.02, 35.5], [-0.83, 2.03, 32.75], [-2.7, 8.09, 32.67], [-2.67, 8.09, 29.6], [-0.81, 1.98, 29.95], [-13.98, 8.1, 40.84], [-12.1, 2.02, 41.13], [-12.1, 2.02, 38.27], [-13.98, 8.09, 38.21], [-13.98, 8.09, 35.5], [-12.1, 2.02, 35.5], [-12.09, 2.01, 32.76], [-13.98, 8.09, 32.66], [-13.7, 8.1, 29.7], [-12.05, 2.15, 29.99]], "relaxed_positions_A": [[-10.02, 8.1, 7.01], [-7.52, 2.19, 6.87], [-7.52, 5.9, 6.87], [-10.03, 4.04, 6.88], [-7.52, 8.09, 6.98], [-10.03, 2.69, 6.92], [-10.02, 5.39, 6.93], [-7.52, 8.1, 9.43], [-10.03, 2.27, 9.38], [-10.02, 5.83, 9.38], [-7.52, 4.05, 9.38], [-10.03, 8.1, 9.39], [-7.52, 2.71, 9.39], [-7.52, 5.39, 9.39], [-10.03, 0.0, 11.89], [-7.52, 2.25, 11.89], [-7.52, 5.85, 11.89], [-10.03, 4.05, 11.89], [-7.52, 0.0, 11.89], [-10.03, 2.7, 11.89], [-10.03, 5.4, 11.89], [-7.52, 0.0, 14.4], [-10.03, 2.25, 14.4], [-10.03, 5.85, 14.4], [-7.52, 4.05, 14.4], [-10.03, 0.0, 14.4], [-7.52, 2.7, 14.4], [-7.52, 5.4, 14.4], [-10.03, 0.0, 16.9], [-7.52, 2.25, 16.9], [-7.52, 5.85, 16.9], [-10.03, 4.05, 16.9], [-7.52, 0.0, 16.9], [-10.03, 2.7, 16.9], [-10.03, 5.4, 16.9], [-7.52, 0.0, 19.41], [-10.03, 2.25, 19.41], [-10.03, 5.85, 19.41], [-7.52, 4.05, 19.41], [-10.03, 0.0, 19.41], [-7.52, 2.7, 19.41], [-7.52, 5.4, 19.41], [-10.03, 0.0, 21.92], [-7.52, 2.25, 21.92], [-7.52, 5.85, 21.92], [-10.03, 4.05, 21.92], [-7.52, 0.0, 21.92], [-10.03, 2.7, 21.92], [-10.03, 5.4, 21.92], [-7.47, -0.0, 24.36], [-10.04, 2.28, 24.48], [-10.04, 5.82, 24.48], [-7.55, 4.05, 24.43], [-10.02, 8.1, 24.65], [-7.56, 2.7, 24.41], [-7.56, 5.4, 24.41], [-9.9, 8.09, 26.95], [-7.44, 2.29, 27.08], [-7.44, 5.8, 27.07], [-10.04, 4.05, 26.84], [-7.27, 8.1, 27.47], [-10.05, 2.7, 26.91], [-10.05, 5.4, 26.91], [-5.01, 8.1, 7.01], [-2.5, 2.19, 6.87], [-2.5, 5.9, 6.87], [-5.01, 4.04, 6.88], [-2.51, 8.09, 6.98], [-5.02, 2.69, 6.92], [-5.01, 5.39, 6.93], [-2.51, 8.1, 9.43], [-5.01, 2.27, 9.38], [-5.01, 5.83, 9.38], [-2.51, 4.05, 9.38], [-5.01, 8.1, 9.39], [-2.51, 2.71, 9.39], [-2.5, 5.39, 9.39], [-5.01, 0.0, 11.89], [-2.51, 2.25, 11.89], [-2.51, 5.85, 11.89], [-5.01, 4.05, 11.89], [-2.51, 0.0, 11.89], [-5.01, 2.7, 11.89], [-5.01, 5.4, 11.89], [-2.51, 0.0, 14.4], [-5.01, 2.25, 14.4], [-5.01, 5.85, 14.4], [-2.51, 4.05, 14.4], [-5.01, 0.0, 14.4], [-2.51, 2.7, 14.4], [-2.51, 5.4, 14.4], [-5.01, 0.0, 16.9], [-2.51, 2.25, 16.9], [-2.51, 5.85, 16.9], [-5.01, 4.05, 16.9], [-2.51, 0.0, 16.9], [-5.01, 2.7, 16.9], [-5.01, 5.4, 16.9], [-2.51, 0.0, 19.41], [-5.01, 2.25, 19.41], [-5.01, 5.85, 19.41], [-2.51, 4.05, 19.41], [-5.01, 0.0, 19.41], [-2.51, 2.7, 19.41], [-2.51, 5.4, 19.41], [-5.01, 0.0, 21.92], [-2.51, 2.25, 21.92], [-2.51, 5.85, 21.92], [-5.01, 4.05, 21.92], [-2.51, 0.0, 21.92], [-5.01, 2.7, 21.92], [-5.01, 5.4, 21.92], [-2.52, -0.0, 24.31], [-5.01, 2.29, 24.4], [-5.01, 5.8, 24.4], [-2.51, 4.05, 24.39], [-5.01, 8.1, 24.44], [-2.51, 2.7, 24.38], [-2.51, 5.4, 24.38], [-4.93, 0.0, 26.82], [-2.52, 2.32, 27.03], [-2.52, 5.77, 27.03], [-5.02, 4.04, 26.79], [-2.57, 8.1, 27.43], [-5.02, 2.69, 26.69], [-5.02, 5.4, 26.69], [-15.04, 8.1, 7.01], [-12.53, 2.19, 6.87], [-12.53, 5.9, 6.87], [-0.0, 4.04, 6.88], [-12.54, 8.09, 6.98], [-0.01, 2.69, 6.92], [-15.03, 5.39, 6.93], [-12.53, 8.1, 9.43], [-15.04, 2.27, 9.38], [-15.04, 5.83, 9.38], [-12.53, 4.05, 9.38], [-15.04, 8.1, 9.39], [-12.53, 2.71, 9.39], [-12.53, 5.39, 9.39], [0.0, 0.0, 11.89], [-12.53, 2.25, 11.89], [-12.53, 5.85, 11.89], [0.0, 4.05, 11.89], [-12.53, 0.0, 11.89], [0.0, 2.7, 11.89], [0.0, 5.4, 11.89], [-12.53, 0.0, 14.4], [0.0, 2.25, 14.4], [0.0, 5.85, 14.4], [-12.53, 4.05, 14.4], [0.0, 0.0, 14.4], [-12.53, 2.7, 14.4], [-12.53, 5.4, 14.4], [-15.04, 0.0, 16.9], [-12.53, 2.25, 16.9], [-12.53, 5.85, 16.9], [-15.04, 4.05, 16.9], [-12.53, 0.0, 16.9], [-15.04, 2.7, 16.9], [-15.04, 5.4, 16.9], [-12.53, 0.0, 19.41], [-15.04, 2.25, 19.41], [-15.04, 5.85, 19.41], [-12.53, 4.05, 19.41], [-15.04, 0.0, 19.41], [-12.53, 2.7, 19.41], [-12.53, 5.4, 19.41], [-15.04, 0.0, 21.92], [-12.53, 2.25, 21.92], [-12.53, 5.85, 21.92], [-15.04, 4.05, 21.92], [-12.53, 0.0, 21.92], [-15.04, 2.7, 21.92], [-15.04, 5.4, 21.92], [-12.58, -0.0, 24.37], [-15.04, 2.29, 24.41], [-15.04, 5.8, 24.41], [-12.52, 4.05, 24.43], [-0.02, 8.1, 24.45], [-12.51, 2.7, 24.41], [-12.51, 5.4, 24.41], [-0.17, -0.0, 26.82], [-12.63, 2.23, 27.11], [-12.63, 5.86, 27.11], [-15.04, 4.05, 26.81], [-12.97, 8.1, 27.56], [-15.05, 2.69, 26.72], [-15.05, 5.4, 26.72], [-10.19, 4.05, 40.75], [-8.31, 6.07, 41.04], [-8.31, 6.07, 38.19], [-10.19, 4.05, 38.12], [-10.19, 4.05, 35.41], [-8.31, 6.07, 35.41], [-8.3, 6.06, 32.71], [-10.18, 4.05, 32.57], [-10.13, 4.05, 29.42], [-8.37, 6.04, 29.98], [-6.43, 4.05, 40.75], [-4.55, 6.07, 41.04], [-4.55, 6.07, 38.19], [-6.43, 4.05, 38.12], [-6.43, 4.05, 35.41], [-4.55, 6.07, 35.41], [-4.54, 6.05, 32.68], [-6.43, 4.05, 32.71], [-6.43, 4.05, 30.09], [-4.58, 6.11, 29.89], [-2.67, 4.05, 40.75], [-0.79, 6.07, 41.04], [-0.79, 6.07, 38.19], [-2.67, 4.05, 38.12], [-2.67, 4.05, 35.41], [-0.79, 6.07, 35.41], [-0.8, 6.06, 32.67], [-2.67, 4.05, 32.74], [-2.7, 4.05, 30.16], [-0.76, 6.1, 29.9], [-13.95, 4.05, 40.75], [-12.07, 6.07, 41.04], [-12.07, 6.07, 38.19], [-13.95, 4.05, 38.12], [-13.95, 4.05, 35.41], [-12.07, 6.07, 35.41], [-12.07, 6.05, 32.71], [-13.95, 4.05, 32.68], [-13.96, 4.05, 30.03], [-11.99, 6.0, 29.99], [-10.19, 8.1, 40.75], [-8.31, 2.02, 41.04], [-8.31, 2.02, 38.19], [-10.19, 8.1, 38.12], [-10.19, 8.1, 35.41], [-8.31, 2.02, 35.41], [-8.3, 2.03, 32.71], [-10.19, 8.09, 32.8], [-10.21, 8.09, 30.28], [-8.37, 2.05, 29.99], [-6.43, 8.1, 40.75], [-4.55, 2.02, 41.04], [-4.55, 2.02, 38.19], [-6.43, 8.1, 38.12], [-6.43, 8.1, 35.41], [-4.55, 2.02, 35.41], [-4.54, 2.04, 32.68], [-6.44, 8.09, 32.62], [-6.68, 8.1, 29.64], [-4.58, 1.98, 29.9], [-2.67, 8.1, 40.75], [-0.79, 2.02, 41.04], [-0.79, 2.02, 38.19], [-2.67, 8.1, 38.12], [-2.67, 8.1, 35.41], [-0.79, 2.02, 35.41], [-0.8, 2.04, 32.67], [-2.67, 8.09, 32.62], [-2.64, 8.1, 29.62], [-0.76, 2.0, 29.9], [-13.95, 8.1, 40.75], [-12.07, 2.02, 41.04], [-12.07, 2.02, 38.19], [-13.95, 8.1, 38.12], [-13.95, 8.1, 35.41], [-12.07, 2.02, 35.41], [-12.07, 2.04, 32.71], [-13.94, 8.09, 32.63], [-13.66, 8.1, 29.68], [-11.99, 2.09, 29.99]], "largest_force_eV_per_A": 0.029}, "notes_on_the_results": {"known_limit": "Against measurements of liquid metals on crystals with a gap, this method's works of separation did worse than predicting no change. They are those of ideal, clean faces, and can be many times the measured ones, above all on diamond, SiC and nitrides. Where our DFT code holds a lanthanide's 4f shell in the core, it uses pslibrary's PAW files with an added f projector. That projector was set by agreement with VASP, so a repeat in VASP isn't wholly independent. ", "warnings": ["The Fermi level has reached r²SCAN's own conduction band, whose carriers hold it back, so the barriers are less sure. The edges are read just behind the relaxed atoms.", "A negative barrier's size isn't reliable, since the edges were corrected after the charge had settled, and the k-mesh misses the band's extremum. It means that there is little or no barrier, and that the other is about the gap."]}, "run_times": ["structure search with the learned potential PET-MAD and D3 (269 atoms): 511 s on 16 vCPUs (AMD EPYC).", "r²SCAN+rVV10 potentials and edges of a bulk crystal in our DFT code (7 atoms): 4 s on 16 vCPUs (AMD EPYC).", "HSE06 band edges of a bulk crystal in our DFT code (7 atoms): 16 s on 16 vCPUs (Intel Xeon).", "r²SCAN+rVV10 relaxation of a slab in our DFT code, 3 runs (80 to 269 atoms): 61 to 1,192 s each on 16 vCPUs (AMD EPYC, Intel Xeon).", "r²SCAN+rVV10 single point of a slab in our DFT code (269 atoms): 530 s on 60 vCPUs (Intel Xeon).", "r²SCAN+rVV10 single point of a slab in our DFT code, 2 runs (80 to 189 atoms): 31 to 110 s each on 16 vCPUs (Intel Xeon)."]}